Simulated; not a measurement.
{"series": "Hf in place of W at the dislocations of W", "what_changes": "the dislocation", "about": "These values are gathered from the members' own records, and the series may have further members that aren't given here. A pair of members is compared in the methods that have both. The methods disagree on it if two put it in opposite orders, each by more than any stated margin, and it's otherwise too close to tell if one is within that margin. Signs are counted likewise. A percentage is null where the mean size is within the margin. Agreement between methods doesn't show that they're right.", "quantities": [{"quantity": "the binding energy at the best place found, in eV (positive for attraction)", "methods_and_checks": ["Plane-wave PAW DFT, on periodic arrays of dislocations 1 to 4 nm apart. PBEsol relaxed the structures, or RPBE those of Fe, Co and Ni, and the other methods are single points. This kind of calculation narrowly missed its check against measurements. r²SCAN gave 9 of 13 bindings within a factor of 1.5 (median error 18%), while H in Al, N in Fe, O in Ta and Ag in Al were 36 to 70% too weak. Differences between like cases had 13 of 16 signs right, but a median error of 53%, where 50% was allowed. That covers only the hosts Al, Fe, Ni, Cu, Ag, Ta and W."], "members": [{"member": "1/2⟨111⟩ 71° mixed dislocation", "PBEsol": 0.7, "r²SCAN": 0.77, "RPBE": 0.73}, {"member": "1/2⟨111⟩ edge dislocation", "PBEsol": 0.98, "r²SCAN": 1.15, "RPBE": 1.04}, {"member": "1/2⟨111⟩ screw dislocation", "PBEsol": 0.08, "RPBE": 0.1}, {"member": "⟨100⟩ edge dislocation", "PBEsol": 1.14, "r²SCAN": 1.22, "RPBE": 1.14}]}]}